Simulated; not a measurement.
{"formula": "Ba5Mo2N7", "space_group": "P-1", "property": "band gap", "method": {"name": "HSE06, without phonons or spin–orbit coupling, but for the values that name the coupling", "program": "dft", "known_error": "In our tests on 150 semiconductors to which it gave 1 to 4 eV, HSE06 missed the measured gap by 0.3 eV on average, and was up to about 1 eV too narrow in ionic ones."}, "notes": ["Coordinates of k are in the reciprocal axes of the conventional cell."], "structure": {"cell": {"a": 6.769, "b": 9.646, "c": 9.748, "alpha": 65.06, "beta": 82.56, "gamma": 90.28}, "sites": [["Ba", "2i", 0.0997, 0.2116, 0.4171], ["Ba", "2i", 0.2039, 0.4124, 0.6526], ["Ba", "2i", 0.2303, 0.0094, 0.0683], ["Ba", "2i", 0.361, 0.5855, 0.1693], ["Ba", "2i", 0.3867, 0.8399, 0.7361], ["Mo", "2i", 0.0767, 0.3633, 0.0232], ["Mo", "2i", 0.3815, 0.7848, 0.4073], ["N", "2i", 0.0524, 0.557, 0.832], ["N", "2i", 0.0785, 0.7936, 0.9755], ["N", "2i", 0.1649, 0.67, 0.3975], ["N", "2i", 0.272, 0.9429, 0.4496], ["N", "2i", 0.3289, 0.3075, 0.066], ["N", "2i", 0.4515, 0.1403, 0.7818], ["N", "2i", 0.4793, 0.3368, 0.4349]], "relaxed_in": "r²SCAN", "starting_structure": "a guess, made by putting other elements into another crystal's structure, and relaxing or resizing it with learned potentials"}, "values": {"band_gap_eV": 1.68, "gap_type": "direct", "valence_top_at": "zone-boundary point k = (0.5, 0, 0.5)", "conduction_bottom_at": "zone-boundary point k = (0.5, 0, 0.5)", "least_direct_gap_eV": 1.68, "band_gap_with_spin_orbit_eV": 1.68}, "ground_state": {"method": "r²SCAN", "program": "dft", "energy_above_hull_meV_per_atom": 0, "band_gap_eV": 1.08, "magnetic_order": "none"}, "notes_on_the_results": {"notes": ["The conduction bands are as low at the zone-boundary point k = (0.5, −0.5, 0), to within 0.01 eV.", "Spin–orbit coupling doesn't change the gap in r²SCAN on this structure, and so is taken not to change HSE06's."]}, "run_times": {"this_property": ["HSE06 single point with band energies (28 atoms, 24 k-points, bands at 4 k-points): 50 s on 32 vCPUs (AMD EPYC).", "r²SCAN+SOC single point with band energies (28 atoms, 24 k-points, with a search for the band edges over many further k-points): 47 s on 16 vCPUs (AMD EPYC).", "Together these used 39 vCPU-minutes.", "Of these, the runs added for a study of the band edges with spin–orbit coupling (methods run: r²SCAN+SOC) used 13 vCPU-minutes.", "A calculation may also rest on runs that weren't added for it."]}}